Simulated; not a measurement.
{"series": "Adsorption of NH3 on hexagonal La₂O₃(0001), beyond DFT", "what_changes": "how the surface is ended", "about": "These values are gathered from the members' own records, and the series may have further members that aren't given here. A pair of members is compared in the methods that have both. The methods disagree on it if two put it in opposite orders, each by more than any stated margin, and it's otherwise too close to tell if one is within that margin. Signs are counted likewise. A percentage is null where the mean size is within the margin. Agreement between methods doesn't show that they're right.", "quantities": [{"quantity": "adsorption energy, in eV", "methods_and_checks": ["Plane-wave PAW DFT, with one adsorbate in a periodic slab's cell. A learned potential proposed the poses, r²SCAN+rVV10 relaxed the best, and the other functionals took its lowest structure, which they relaxed again on metals and left as it was elsewhere, so another form may be lower in them. Each value is for the lowest structure found in which the adsorbate stays whole, counted from the clean slab and the free adsorbate, and is negative for binding. A member that reacted in every start, or in effect in its lowest structure, is missing. Reactions weren't searched for and no barrier was calculated, so a member with no remark on a lower product may be only metastable too. Members can also differ in their cell, as each one's coverage shows, and unlike surfaces in their slab's thickness and in how fully they're ended. The methods beyond DFT are single points on r²SCAN+rVV10's structures. The RPA takes the whole slab and PBEsol's orbitals, and rSE adds renormalised single excitations. A CCSD(T)-corrected value is RPA+rSE's on the slab, or failing that r²SCAN+rVV10's, plus CCSD(T)'s difference from it on a capped cluster."], "members": [{"member": "bare hexagonal La₂O₃(0001)", "note": "0.8 per nm²; N bonded to the surface's La at 2.71 Å; in RPA+rSE its class is unchecked against measurements", "RPA+rSE": -0.66, "RPA": -0.63, "r²SCAN+rVV10": -0.68, "rev-vdW-DF2": -0.62, "RPBE-D3": -0.56, "HSE06-D3": -0.7, "ωB97M-V": -0.69}, {"member": "hydroxylated hexagonal La₂O₃(0001), with 10.0 OH per nm²", "note": "0.8 per nm²; N bonded to the surface's La at 2.77 Å, hydrogen-bonded, with 1 La–O bond of the slab opened; counted from a metastable form of the clean slab; in r²SCAN+rVV10 its class is unchecked against measurements; in RPA+rSE its class is unchecked against measurements", "RPA+rSE": -0.66, "RPA": -0.55, "r²SCAN+rVV10": -0.69, "rev-vdW-DF2": -0.59, "RPBE-D3": -0.59, "HSE06-D3": -0.7, "ωB97M-V": -0.64}], "agreement": {"margin": 0.05, "all methods": {"on_each_member's_sign": {"agree": 2, "disagree": 0}, "on_each_pair's_order": {"agree": 0, "disagree": 0, "too_close_to_tell": 1}}, "RPA against RPA+rSE": {"on_each_member's_sign": {"agree": 2, "disagree": 0}, "on_each_pair's_order": {"agree": 0, "disagree": 0, "too_close_to_tell": 1}, "mean_difference": 0.07, "mean_absolute_difference_as_percent_of_the_mean_size": 10.6, "mean_absolute_difference_in_changes_between_members_as_percent_of_their_mean_size": null}, "r²SCAN+rVV10 against RPA+rSE": {"on_each_member's_sign": {"agree": 2, "disagree": 0}, "on_each_pair's_order": {"agree": 0, "disagree": 0, "too_close_to_tell": 1}, "mean_difference": -0.025, "mean_absolute_difference_as_percent_of_the_mean_size": 3.8, "mean_absolute_difference_in_changes_between_members_as_percent_of_their_mean_size": null}, "rev-vdW-DF2 against RPA+rSE": {"on_each_member's_sign": {"agree": 2, "disagree": 0}, "on_each_pair's_order": {"agree": 0, "disagree": 0, "too_close_to_tell": 1}, "mean_difference": 0.055, "mean_absolute_difference_as_percent_of_the_mean_size": 8.3, "mean_absolute_difference_in_changes_between_members_as_percent_of_their_mean_size": null}, "RPBE-D3 against RPA+rSE": {"on_each_member's_sign": {"agree": 2, "disagree": 0}, "on_each_pair's_order": {"agree": 0, "disagree": 0, "too_close_to_tell": 1}, "mean_difference": 0.085, "mean_absolute_difference_as_percent_of_the_mean_size": 12.9, "mean_absolute_difference_in_changes_between_members_as_percent_of_their_mean_size": null}, "HSE06-D3 against RPA+rSE": {"on_each_member's_sign": {"agree": 2, "disagree": 0}, "on_each_pair's_order": {"agree": 0, "disagree": 0, "too_close_to_tell": 1}, "mean_difference": -0.04, "mean_absolute_difference_as_percent_of_the_mean_size": 6.1, "mean_absolute_difference_in_changes_between_members_as_percent_of_their_mean_size": null}, "ωB97M-V against RPA+rSE": {"on_each_member's_sign": {"agree": 2, "disagree": 0}, "on_each_pair's_order": {"agree": 0, "disagree": 0, "too_close_to_tell": 1}, "mean_difference": -0.005, "mean_absolute_difference_as_percent_of_the_mean_size": 3.8, "mean_absolute_difference_in_changes_between_members_as_percent_of_their_mean_size": null}}}]}